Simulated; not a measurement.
{"subject": "a clean grain boundary", "material": "Si (diamond)", "boundary": "Σ31 (651)[-111] symmetric tilt boundary", "method": "Plane-wave PAW DFT in our DFT code, at 0 K, without vibrations or spin–orbit coupling. The cell is a periodic bicrystal of 176 atoms, with two equivalent boundaries about 15 Å apart. r²SCAN relaxed its atoms (to 0.01 eV/Å, from a shaken start in place of the program's test for saddles) and its third vector, with the other two held at r²SCAN's bulk lattice. The boundary's energy is the bicrystal's excess over the perfect crystal, on the same k-points in the plane. The work of separation is the energy to part one boundary into two faces in the same repeat, so it has no plastic work and no larger reconstruction. The faces are as the cut leaves them, and may keep part of the boundary. r²SCAN relaxed the faces on a coarser mesh, and their energy is on the bicrystal's. The values in HSE06 and PBEsol are single points on r²SCAN's structures, scaled evenly to each method's own bulk volume. The bicrystal's mesh has 4 k-points (3 in HSE06), a Gaussian smearing of 0.01 eV is extrapolated to none, and the smooth cutoff's middle is 450 eV in r²SCAN, 300 eV in HSE06 and 450 eV in PBEsol. The search for lower electronic states was on for these energies.", "search": "Potentials only proposed the structures. 833 trials, many with annealing, varied the grains' slide and the boundary's number of atoms, in one coincidence cell alone. Most ran on Tersoff's and Kumagai's potentials for silicon, scaled to this lattice, and the learned potential PET-MAD ranked the best. The first two searches, which were independent, ended on the same energy. r²SCAN relaxed 2 candidates, and this is the lowest that ended soundly, or the simplest within 0.003 J/m² plus 0.7% of it. The cut is the weakest that the potential found among 118 flat and wavy ones, with the two weakest compared in r²SCAN.", "lab_check": "Our energies of semiconductors' boundaries have no lab check, as we found no usable measurement in Si or Ge.", "our_tests": "These are of samples from all our crystals. Of 62 boundaries searched again, about three times as long and from other seeds, 4 fell by 3 to 5% in energy and no other by over 1%. In 30, grains 1.7 times as thick changed the energy by 1.3% on average (at most 6.5%), and the excess volume by 0.03 Å (10% of its mean). Relaxing 13 again, with no symmetry and the program's own tolerances and test for saddles, left 12 within 0.5%, while one grain of the other transformed. On six, VASP's r²SCAN was within 3% of our DFT code's in the work of separation, and in the energy within 4%, or 0.003 J/m² for a twin of 0.02.", "doubts": ["Its work of separation is an upper bound, as a larger repeat or a further search may find a weaker cut.", "Some of these results are doubtful; see the notes after them."], "geometry": {"relation": "The upper grain is the lower one turned by 180° about the boundary's normal.", "disorientation_deg": 17.9, "lower_grain's_directions": {"x": "[-111]", "y": "[4 -7 11]"}, "r²SCAN_lattice_constants_A": [5.444, 5.444, 5.444], "in_series": ["symmetric tilt about [-111], at 17.9° (the tilt angle, which is 0° on (110))"]}, "boundary_energy_J_m2": {"r²SCAN": 0.594, "HSE06": 0.593, "PBEsol": 0.51}, "work_of_separation_J_m2": {"r²SCAN": 2.8, "HSE06": 2.8, "PBEsol": 2.61}, "agreement": "The methods agree on the sign of the boundary's energy, and span 14% of r²SCAN's value. The methods agree on the sign of the work of separation, and span 7% of r²SCAN's value.", "r²SCAN_plain_faces": {"about": "r²SCAN relaxed the perfect crystal's slab, 14 Å thick or more and in its smallest repeat, at the flat cut on this plane that the potential found weakest. Where the grains' planes differ, it's the mean of their two slabs. The work to those faces is the work of that cleaving less the boundary's energy.", "work_of_cleaving_the_perfect_crystal_J_m2": 3.41, "work_of_separation_to_those_faces_J_m2": 2.82}, "r²SCAN_form": {"about": "A bond joins atoms within 2.95 Å. An atom is disturbed if its nearest shells, of twelve or more atoms, lie, as a root mean square, over a tenth of the shortest bond from their places in either grain. A hole's radius is the distance from its middle to the nearest nucleus. Counts are for one boundary.", "excess_volume_A3_per_A2": 0.02, "repeat_in_coincidence_cells": 1, "repeat's_area_A2": 116.7, "the_boundary's_plane_is": "no mirror or glide plane", "disturbed_atoms_per_nm2": 29.1, "net_bonds_missing_per_nm2": 0.0, "bonds_cut_in_separation_per_nm2": 10.3, "shortest_distances_A": {"bicrystal": {"Si–Si": 2.28}, "bulk": {"Si–Si": 2.36}}, "roomiest_hole's_radius_A": {"bicrystal": 2.7, "bulk": 2.36}}, "r²SCAN_sites": {"about": "The 12 most disturbed of the boundary's unlike sites, and then the bulk's.", "columns": ["element", "height_over_the_boundary_A", "in_each_repeat", "bonds", "shortest_bond_A", "mean_bond_A", "voronoi_volume_A3"], "rows": [["Si", -0.59, 1, 4, 2.3, 2.34, 20.4], ["Si", -0.84, 1, 4, 2.31, 2.33, 20.2], ["Si", 1.45, 1, 4, 2.3, 2.33, 20.7], ["Si", -0.89, 1, 4, 2.32, 2.35, 20.8], ["Si", 1.3, 1, 4, 2.3, 2.35, 20.6], ["Si", -1.35, 1, 4, 2.28, 2.3, 18.2], ["Si", 0.32, 1, 4, 2.28, 2.29, 18.4], ["Si", 1.53, 1, 4, 2.36, 2.38, 21.8], ["Si", 0.16, 1, 4, 2.29, 2.32, 19.4], ["Si", 0.39, 1, 4, 2.38, 2.46, 23.7], ["Si", 1.95, 1, 4, 2.29, 2.32, 18.8], ["Si", -2.71, 1, 4, 2.31, 2.34, 20.1], ["Si", "bulk", null, 4, 2.36, 2.36, 20.2]]}, "band_edges_eV": {"about": "The bicrystal's levels are of its sampled k-points alone, which can miss their extremes by tenths of an eV, and a level within about 0.05 eV of an edge can't be told from it. The grains' edges are the perfect crystal's, aligned by the potentials at the atoms in their middles, and where the grains differ, the edge nearer to midgap is taken, and their offset alone narrows the cell's gap. A level beyond its edge, or a gap wider than the crystal's, comes from that sampling or the thin grains, and means only that no level was found in the gap there.", "r²SCAN": {"gap": 1.02, "the_perfect_crystal's_gap": 0.8, "highest_filled_level_over_the_valence_edge": -0.04, "lowest_empty_level_over_the_conduction_edge": 0.18}, "HSE06": {"gap": 1.4, "the_perfect_crystal's_gap": 1.14, "highest_filled_level_over_the_valence_edge": -0.03, "lowest_empty_level_over_the_conduction_edge": 0.23}, "PBEsol": {"gap": 0.74, "the_perfect_crystal's_gap": 0.5, "highest_filled_level_over_the_valence_edge": -0.04, "lowest_empty_level_over_the_conduction_edge": 0.2}}, "r²SCAN_other_forms": [{"repeat_in_coincidence_cells": 1, "boundary_energy_J_m2": 0.719, "excess_volume_A3_per_A2": -0.04}], "r²SCAN_structure": {"about": "The relaxed bicrystal, in Cartesian Å. One boundary lies at z = 15.23, and the other at about 0.", "cell": [[9.43, 0.0, 0.0], [-3.143, 12.375, 0.0], [0.0, 0.0, 30.456]], "atoms": ["Si -2.05 9.95 0.16", "Si 5.10 10.22 0.32", "Si 4.25 12.36 0.35", "Si 1.91 12.37 0.35", "Si 4.29 2.20 0.35", "Si 1.94 2.12 0.36", "Si 1.19 4.38 0.39", "Si 8.24 4.24 0.54", "Si 7.51 6.37 1.30", "Si 5.18 6.63 1.45", "Si 2.03 8.83 1.53", "Si 4.36 8.78 1.95", "Si 1.21 10.97 2.08", "Si -1.14 10.89 2.08", "Si 1.20 0.76 2.20", "Si 8.28 0.79 2.33", "Si 7.50 2.99 2.45", "Si 5.12 2.99 2.45", "Si 1.92 5.15 2.64", "Si 4.25 5.12 2.92", "Si 1.22 7.35 3.18", "Si -1.11 7.33 3.30", "Si -1.94 9.51 3.78", "Si 5.15 9.60 3.93", "Si 4.35 11.79 4.08", "Si 2.00 11.78 4.10", "Si 4.35 1.62 4.25", "Si 1.99 1.58 4.26", "Si 1.18 3.80 4.47", "Si 8.25 3.79 4.54", "Si 5.10 5.95 5.00", "Si 7.47 5.96 5.00", "Si 1.99 8.16 5.32", "Si 4.34 8.12 5.52", "Si 1.21 10.34 5.78", "Si -1.14 10.34 5.82", "Si 1.20 0.19 6.02", "Si 8.28 0.22 6.12", "Si 7.48 2.42 6.30", "Si 5.12 2.41 6.33", "Si 1.99 4.60 6.57", "Si 4.34 4.59 6.75", "Si 1.20 6.77 7.04", "Si -1.16 6.76 7.09", "Si -1.94 8.93 7.55", "Si 5.13 8.92 7.58", "Si 4.34 11.13 7.81", "Si 1.98 11.15 7.85", "Si 4.33 1.00 8.06", "Si 1.98 0.99 8.08", "Si 1.20 3.21 8.31", "Si 8.27 3.22 8.35", "Si 5.14 5.39 8.85", "Si 7.50 5.40 8.85", "Si 2.00 7.57 9.14", "Si 4.35 7.55 9.33", "Si 1.20 9.75 9.59", "Si -1.16 9.71 9.64", "Si -1.96 11.92 9.79", "Si 5.11 11.92 9.85", "Si 7.46 1.75 9.99", "Si 5.11 1.82 10.12", "Si 1.99 4.03 10.37", "Si 4.33 4.02 10.58", "Si 1.24 6.22 10.89", "Si -1.12 6.20 10.94", "Si 5.13 8.34 11.45", "Si -1.93 8.36 11.46", "Si 4.33 10.54 11.63", "Si 1.96 10.55 11.68", "Si 4.32 0.39 11.80", "Si 1.97 0.33 11.83", "Si 1.18 2.55 11.96", "Si 8.25 2.57 11.99", "Si 7.43 4.71 12.52", "Si 5.11 4.89 12.70", "Si 2.01 7.07 13.00", "Si 4.38 7.07 13.34", "Si 1.20 9.22 13.52", "Si -1.16 9.11 13.62", "Si -1.93 11.36 13.65", "Si 5.14 11.37 13.66", "Si 7.49 1.17 13.67", "Si 5.16 1.25 13.79", "Si 2.14 3.39 13.88", "Si 4.41 3.39 14.34", "Si 1.18 5.42 14.38", "Si -1.07 4.68 14.64", "Si 8.34 2.43 15.39", "Si 1.19 2.16 15.54", "Si 2.03 0.02 15.58", "Si 4.37 0.00 15.58", "Si 2.00 10.17 15.58", "Si 4.35 10.26 15.59", "Si 5.09 8.00 15.62", "Si -1.95 8.14 15.77", "Si -1.23 6.00 16.52", "Si 1.11 5.74 16.68", "Si 4.25 3.54 16.76", "Si 1.93 3.60 17.17", "Si 5.08 1.41 17.31", "Si 7.43 1.48 17.31", "Si 5.09 11.62 17.43", "Si -1.99 11.58 17.56", "Si -1.21 9.39 17.67", "Si 1.17 9.39 17.68", "Si 4.37 7.23 17.87", "Si 2.04 7.26 18.15", "Si 5.07 5.02 18.41", "Si 7.39 5.05 18.52", "Si 8.22 2.87 19.01", "Si 1.14 2.78 19.16", "Si 1.94 0.58 19.31", "Si 4.29 0.59 19.33", "Si 1.94 10.76 19.47", "Si 4.30 10.79 19.48", "Si 5.11 8.58 19.70", "Si -1.97 8.58 19.77", "Si 1.18 6.42 20.22", "Si -1.19 6.42 20.23", "Si 4.29 4.22 20.54", "Si 1.95 4.26 20.75", "Si 5.08 2.03 21.01", "Si 7.43 2.04 21.05", "Si 5.08 12.19 21.25", "Si -1.99 12.16 21.35", "Si -1.19 9.95 21.53", "Si 1.17 9.97 21.56", "Si 4.30 7.78 21.80", "Si 1.94 7.79 21.97", "Si 5.09 5.61 22.27", "Si 7.45 5.62 22.32", "Si 8.23 3.44 22.77", "Si 1.16 3.45 22.81", "Si 1.95 1.25 23.03", "Si 4.31 1.22 23.08", "Si 1.96 11.37 23.29", "Si 4.31 11.39 23.31", "Si 5.09 9.16 23.53", "Si -1.99 9.15 23.58", "Si 1.15 6.99 24.07", "Si -1.21 6.98 24.08", "Si 4.29 4.80 24.37", "Si 1.93 4.82 24.56", "Si 5.09 2.63 24.82", "Si 7.45 2.66 24.86", "Si 8.25 0.46 25.02", "Si 1.17 0.46 25.08", "Si -1.18 10.62 25.22", "Si 1.17 10.55 25.35", "Si 4.29 8.35 25.59", "Si 1.95 8.35 25.81", "Si 5.05 6.16 26.12", "Si 7.41 6.17 26.17", "Si 1.16 4.03 26.68", "Si 8.22 4.02 26.68", "Si 1.96 1.83 26.86", "Si 4.32 1.83 26.90", "Si 1.97 11.98 27.03", "Si 4.32 12.04 27.06", "Si 5.10 9.83 27.19", "Si -1.97 9.80 27.21", "Si -1.14 7.66 27.75", "Si 1.17 7.49 27.93", "Si 4.27 5.31 28.22", "Si 1.91 5.31 28.56", "Si 5.09 3.15 28.75", "Si 7.45 3.26 28.85", "Si 8.22 1.02 28.88", "Si 1.14 1.01 28.89", "Si -1.20 11.20 28.90", "Si 1.12 11.13 29.02", "Si 4.15 8.99 29.11", "Si 1.88 8.98 29.57", "Si 5.11 6.95 29.61", "Si 7.36 7.69 29.87"]}, "notes_on_the_results": {"doubts": ["The grains are distorted even in their middles (an atom's neighbours lie up to 0.13 Å from their places), so the two boundaries interact. ", "Its other forms may differ from it only in their grains' thickness."]}, "run_times": ["search for the boundary's low forms, on Tersoff's potential for silicon (in LAMMPS) and the learned potential PET-MAD: 636 s on 16 vCPUs (AMD EPYC).", "search for the boundary's low forms, on Kumagai's potential for silicon (in LAMMPS) and the learned potential PET-MAD: 743 s on 16 vCPUs (AMD EPYC).", "r²SCAN relaxation of the bulk, in our DFT code (2 atoms): 4 s on 16 vCPUs (AMD EPYC).", "r²SCAN relaxation of one form of the boundary, with single points of it and of the perfect crystal, in our DFT code, 2 runs (176 atoms): 108 to 116 s each on 16 vCPUs (AMD EPYC).", "r²SCAN single points of the bicrystal and the perfect crystal, in our DFT code, 2 runs (176 atoms): 63 to 149 s each on 32 vCPUs (AMD EPYC, Intel Xeon).", "search for the weakest cut, on the learned potential PET-MAD (176 atoms): 194 s on 16 vCPUs (AMD EPYC).", "r²SCAN relaxation and single point of the cleaved cell, in our DFT code, 2 runs (176 atoms): 516 to 2,806 s each on 32 vCPUs (AMD EPYC 9755, Intel Xeon).", "HSE06 relaxation of the bulk, in our DFT code (2 atoms): 17 s on 16 vCPUs (AMD EPYC).", "HSE06 single points of the bicrystal and the perfect crystal, in our DFT code (176 atoms): 33 s on one H100.", "HSE06 single point of the cleaved cell, in our DFT code (176 atoms): 42 s on one H100.", "PBEsol relaxation of the bulk, in our DFT code (2 atoms): 4 s on 16 vCPUs (AMD EPYC).", "PBEsol single points of the bicrystal and the perfect crystal, in our DFT code (176 atoms): 272 s on 16 vCPUs (Intel Xeon).", "PBEsol single point of the cleaved cell, in our DFT code (176 atoms): 103 s on 32 vCPUs (AMD EPYC).", "search for the perfect crystal's weakest flat cut, on the learned potential PET-MAD (82 atoms): 76 s on 8 vCPUs (AMD EPYC).", "r²SCAN relaxation and single point of the cleaved cell, in our DFT code (82 atoms): 167 s on 16 vCPUs (Intel Xeon)."]}